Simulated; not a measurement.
{"property": "ideal tensile strength", "host": "SnO", "host_structure": "litharge", "load": "tension along [1 0 0]", "series": ["Ideal strengths of litharge SnO", "The ideal strength of litharge crystals in tension along [1 0 0]"], "definition": "The crystal is stretched along [1 0 0], which is z, with its atoms and the other five stresses relaxed. The x axis is along [0 1 0]. The ideal strength is the first peak of the true stress against the engineering strain, along a path that keeps the cell's periodicity and the symmetry that the load leaves. It is an upper bound for a crystal with no defects, and real ones usually fail far below it.", "method": "r²SCAN+rVV10, rev-vdW-DF2 and optB88-vdW each relaxed the crystal and followed its own path, in VASP 6.6.1 (a patched build), in a cell of 4 atoms with 1,728 k-points and Gaussian smearing of 0.1 eV. All values are from plane waves to 600 eV and the PAW datasets Sn_d_GW and O_GW_new. Stresses were corrected for the basis's Pulay stress. An optimiser of ours relaxed whatever the load's symmetry leaves free, until what was left should change the stress by about 1% or 0.02 GPa, though a point, even the peak, can be some 6% high where the crystal is about to give way. The highest point was then nudged, within that symmetry, and relaxed again more tightly. A fall of under 2% or 0.03 GPa isn't counted as a peak. The peak is the highest calculated point, so its strain can be off by half a step, and its stress can be about 2% low. HSE06 is a single point at r²SCAN+rVV10's peak, on 108 k-points. Its stress is the slope of its energy along that path, with r²SCAN+rVV10's change to the finer mesh added, so it only estimates its own peak. It has no dispersion. The runs had no spin. r²SCAN+rVV10's path was tested near its highest stress, and further back if it was unstable there. The test took the phonons by finite displacements (Phonopy), at the 8 wavevectors of a supercell of 32 atoms with 36 k-points, and long waves in every direction from the elastic constants under that stress. It misses instabilities at other wavevectors, and any that has healed by that strain. Wavevectors are in the conventional cell's reciprocal vectors. A long wave's stiffness isn't given where a phonon at Γ is imaginary. Gaps are those on the k-mesh. There is no spin–orbit coupling, zero-point motion or temperature.", "known_errors": "On the cases calculated so far, the main method missed its check against published measurements, most of them taken from abstracts or at second hand: the limit in tension should be at least the strength of the best whiskers, nanowires and sheets, and was 2.4 times that at the median of 31 axes. But it was over 10% below in 5, mostly fcc metals along [1 1 0], whose measurements are themselves doubtful. Over all, the order was right in 84% of the pairs whose measurements differ by over 30%. In a sample of cases, a finer k-mesh with less smearing moved most peaks by under 1%, but several metals' by up to 7%. Where a curve pauses, the mesh can also decide whether that pause counts as the first peak, and so change the value severalfold. Single points in a second code, our DFT code, on the same structures gave most peak stresses within 2%, and all over 1 GPa within 6%. Where PBEsol's peak was estimated in the same way as HSE06's, as a test, it missed that functional's own by 1% at the median, but by over 10% in a few cases. ", "peak_stress_GPa": {"r2SCAN+rVV10": 12.0, "rev-vdW-DF2": 10.4, "optB88-vdW": 10.1, "HSE06": 10.9}, "agreement": "The methods span 1.9 GPa, or 18% of their mean size.", "strain_at_the_peak_percent": {"r2SCAN+rVV10": 35.0, "rev-vdW-DF2": 35.0, "optB88-vdW": 35.0}, "how_the_path_ends": {"r2SCAN+rVV10, rev-vdW-DF2 and optB88-vdW": "The stress passes through a smooth peak."}, "earlier_instability": "In r²SCAN+rVV10 the path becomes unstable at about 14.1% strain and 5.85 GPa, which is 49% of its highest stress, by a soft phonon at Γ. Beyond that the crystal would leave this path. It may fail there, or turn into a less symmetric form that carries more, which wasn't followed.", "peak_stress_over_modulus_under_this_load_r2SCAN+rVV10": 0.448, "unstrained_crystal": {"space_group": "P4/nmm (129)", "conventional_cell_to_which_the_indices_refer": {"r2SCAN+rVV10": {"a_ang": 3.799, "c_ang": 4.776}, "rev-vdW-DF2": {"a_ang": 3.844, "c_ang": 4.871}, "optB88-vdW": {"a_ang": 3.857, "c_ang": 4.931}}, "modulus_under_this_load_from_the_elastic_constants_r2SCAN+rVV10_GPa": 26.8, "the_same_from_a_parabola_through_the_path's_first_three_points_r2SCAN+rVV10_GPa": 26.2, "structure_r2SCAN+rVV10": {"cell_ang": [[0.0, 0.0, 3.799], [3.799, 0.0, 0.0], [0.0, 4.776, 0.0]], "atoms_ang": ["Sn 1.900 1.148 0.000", "Sn 0.000 3.628 1.900", "O 0.000 0.000 0.000", "O 1.900 0.000 1.900"]}}, "path_r2SCAN+rVV10": {"columns": ["strain_percent", "stress_GPa", "energy_meV_per_atom", "volume_change_percent", "strain_along_x_percent", "strain_along_y_percent", "the_Sn–O_bond_that_stretches_most_ang", "space_between_layers_ang", "gap_eV"], "rows": ["0.0 | 0.01 | 0.0 | 0.0 | 0.0 | 0.0 | 2.219 | 2.48 | 0.0", "1.0 | 0.27 | 0.1 | 0.1 | -0.8 | 0.0 | 2.227 | 2.48 | 0.0", "2.5 | 0.67 | 0.9 | 0.3 | -2.1 | 0.0 | 2.239 | 2.487 | 0.09", "5.0 | 1.43 | 3.6 | 0.9 | -4.2 | 0.4 | 2.26 | 2.508 | 0.16", "7.5 | 2.45 | 8.5 | 1.7 | -6.2 | 0.8 | 2.283 | 2.538 | 0.23", "10.0 | 3.61 | 16.2 | 2.6 | -7.8 | 1.2 | 2.309 | 2.568 | 0.35", "12.5 | 4.96 | 26.8 | 3.7 | -9.2 | 1.5 | 2.337 | 2.599 | 0.5", "15.0 | 6.38 | 40.8 | 4.8 | -10.2 | 1.5 | 2.368 | 2.618 | 0.59", "17.5 | 7.69 | 58.0 | 6.1 | -11.1 | 1.5 | 2.4 | 2.64 | 0.71", "20.0 | 8.88 | 78.0 | 7.2 | -11.8 | 1.3 | 2.435 | 2.649 | 0.82", "22.5 | 9.88 | 100.6 | 8.5 | -12.3 | 1.0 | 2.472 | 2.657 | 0.94", "25.0 | 10.7 | 125.1 | 9.8 | -12.6 | 0.5 | 2.51 | 2.657 | 1.05", "27.5 | 11.3 | 151.0 | 11.0 | -12.9 | 0.0 | 2.549 | 2.653 | 1.11", "30.0 | 11.7 | 178.0 | 12.3 | -13.2 | -0.5 | 2.59 | 2.648 | 1.12", "32.5 | 11.9 | 205.4 | 13.5 | -13.4 | -1.1 | 2.631 | 2.634 | 1.1", "35.0 | 12.0 | 232.7 | 14.7 | -13.6 | -1.7 | 2.672 | 2.628 | 1.09", "37.5 | 11.9 | 260.0 | 15.9 | -13.8 | -2.2 | 2.715 | 2.613 | 1.07", "40.0 | 11.7 | 286.6 | 17.2 | -13.9 | -2.7 | 2.758 | 2.603 | 1.07"]}, "tests_of_stability_r2SCAN+rVV10": {"columns": ["strain_percent", "lowest_phonon", "stiffness_of_the_softest_long_wave_GPa"], "rows": ["12.5 | 1.62 THz at q = (0, 0.5, 0) | 17.5", "15.0 | 1.98i THz at Γ | –", "17.5 | 3.70i THz at Γ | –", "20.0 | 4.73i THz at Γ | –", "30.0 | 6.54i THz at Γ | –"]}, "path_rev-vdW-DF2_strain_percent_and_stress_GPa": "0.0 0.0; 1.0 0.17; 2.5 0.46; 5.0 1.05; 7.5 1.89; 10.0 2.92; 12.5 4.12; 15.0 5.36; 17.5 6.54; 20.0 7.59; 22.5 8.49; 25.0 9.21; 27.5 9.75; 30.0 10.1; 32.5 10.3; 35.0 10.4; 37.5 10.3; 40.0 10.1", "path_optB88-vdW_strain_percent_and_stress_GPa": "0.0 0.0; 1.0 0.16; 2.5 0.42; 5.0 0.98; 7.5 1.76; 10.0 2.77; 12.5 3.94; 15.0 5.12; 17.5 6.28; 20.0 7.33; 22.5 8.2; 25.0 8.89; 27.5 9.44; 30.0 9.81; 32.5 10.0; 35.0 10.1; 37.5 10.0; 40.0 9.86", "at_the_highest_stress_r2SCAN+rVV10": {"space_group": "Pmmn (59)", "stresses_xx_yy_zz_yz_xz_xy_GPa_tension_positive": [0.03, 0.0, 12.0, 0.0, 0.0, 0.0], "bonds_in_the_cell_with_their_lengths_unstrained_and_here_ang": ["4 Sn–O: 2.22 to 2.67", "4 O–O: 2.69 to 3.10", "4 Sn–O: 2.22 to 2.10"], "structure": {"cell_ang": [[0.0, 0.0, 5.129], [3.284, 0.0, 0.0], [0.0, 4.696, 0.0]], "atoms_ang": ["Sn 1.642 1.034 0.000", "Sn 0.000 3.662 2.564", "O 0.000 -0.283 0.000", "O 1.642 0.283 2.564"]}}, "gaps_there_on_HSE06's_mesh_eV": {"HSE06": 1.57, "r2SCAN+rVV10": 1.16}, "run_times": ["r²SCAN+rVV10 relaxation of the crystal, in VASP (4 atoms): 630 s on 16 vCPUs (AMD EPYC).", "r²SCAN+rVV10 relaxations along the path, in VASP, 3 runs (4 atoms): 542 to 1,468 s each on 16 vCPUs (AMD EPYC, Intel Xeon).", "HSE06 single point at the peak, in VASP (4 atoms): 1,743 s on 32 vCPUs (AMD EPYC).", "r²SCAN+rVV10 single point at the peak, in VASP (4 atoms): 37 s on 16 vCPUs (Intel Xeon).", "r²SCAN+rVV10 phonons and stiffness of the unstrained crystal, in VASP (32 atoms): 4,164 s on 32 vCPUs (AMD EPYC).", "r²SCAN+rVV10 phonons and stiffness of the strained crystal, in VASP, 5 runs (32 atoms): 2,745 to 4,149 s each on 32 vCPUs (AMD EPYC, Intel Xeon).", "rev-vdW-DF2 relaxation of the crystal, in VASP (4 atoms): 248 s on 16 vCPUs (AMD EPYC).", "rev-vdW-DF2 relaxations along the path, in VASP, 2 runs (4 atoms): 1,098 to 1,222 s each on 16 vCPUs (AMD EPYC, Intel Xeon).", "optB88-vdW relaxation of the crystal, in VASP (4 atoms): 227 s on 16 vCPUs (AMD EPYC).", "optB88-vdW relaxations along the path, in VASP, 2 runs (4 atoms): 622 to 1,303 s each on 16 vCPUs (Intel Xeon)."]}